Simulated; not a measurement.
{"property": "nucleation of a metal on a surface: a small cluster, flat against heaped", "metal": "Ag", "atoms": 6, "substrate": "Al(111)", "series": ["Ag clusters on Al(111), by the number of atoms", "Clusters of 6 atoms on Al(111), by the metal", "Clusters of 6 Ag atoms, by the substrate"], "slab": "The slab was cut from the bulk crystal, and its lowest 32 atoms are held. Its cell has 64 atoms.", "method": "Plane-wave PAW DFT, with a dipole correction, a 3×3 k-mesh and 0.15 eV of Gaussian smearing, from which the energies are extrapolated to none. r²SCAN+rVV10 (cutoff 450 eV) chose the structures. RPBE (420 eV) and PBEsol (420 eV) relaxed those again wherever they give a value, with no wider search. Each of these has its own lattice constant. In the DFT code each final energy had a search for lower electronic states with collinear spins, which doesn't try every magnetic order. There is no spin–orbit, zero-point or thermal term, and no vibrations were calculated. The free atom is in each method's lowest state, which needn't be the real atom's.", "search": "The learned potentials PET-MAD-S v1.6.0 and PET-OMat-S v1.0.0 (with D3) relaxed 200 random, grown and altered starts, and any that split or came within 4.3 Å of its periodic image was dropped. r²SCAN+rVV10 at 450 eV on a 2×2 k-mesh shifted off Γ began to relax 21 of their low structures, and went on with 7, of which 3 had the full settings. A potential also chose some of the relaxations' steps, but every structure here ends on DFT's own forces (at most 0.06 eV/Å, or 0.08 in the other relaxed methods).", "definitions": "A cluster is heaped if an atom sits on top of others, or stands over 1.2 Å above one and clearly further from the slab, so an upright one counts. Any other is called flat, and can be tilted, puckered or even three-dimensional. Either may be a saddle. One under which a bond of the slab has parted counts apart, as reacted. Reactions, alloying and defects weren't searched for. But for their difference, the energies are of the lower of flat and heaped, and a positive binding is a gain.", "known_errors": "This method missed our own marks against measurements. In r²SCAN+rVV10, dimers' binding on metals had a median error of 47% (0.09 eV; always guessing the measured median gives 34%), too strong in 6 of 14, with the right sign in 10 of 11 changes over 0.1 eV. Lone atoms' binding, nearly all on metals, had a median error of 26% (0.53 eV; always guessing the measured median gives 15%), too strong in 21 of 26, with the right sign in 48 of 62 changes over 0.1 eV. Whether the flat cluster of six is the lower gave the observed wetting in 50 of 59 pairs, and wrongly said 'wets' in 9 and 'does not wet' in 0, while guessing that metals alone are wetted gets 50. No nitride, silica or passivated face was among these. A search of twice the effort from another seed, on 25 random pairs of this sort, ended over 0.1 eV lower for 8 of 129 structures and as much higher for 1 (by at most 1.2 eV, or 11% of that one's binding against free atoms). It found 6 forms that the first hadn't, and missed 3. With a denser mesh (and a metal one layer thicker) or a wider sheet, the binding per atom of 12 clusters of four against free atoms moved by at most 0.09 eV (2%). Heaped less flat moved by at most 0.11 eV (10% of its mean size), but for one case whose new search missed the lowest heap, by 2.0 eV.", "doubts": ["Some of these results are doubtful; see the notes after them."], "energies_eV": {"heaped less flat, for the whole cluster (positive if flat is lower)": {"r²SCAN+rVV10": 0.34, "RPBE": 0.31, "PBEsol": 0.42}, "binding per atom, against lone adatoms": {"r²SCAN+rVV10": 0.4, "RPBE": 0.22, "PBEsol": 0.37}, "binding of the last atom, against a lone adatom": {"r²SCAN+rVV10": 0.62, "RPBE": 0.35, "PBEsol": 0.55}, "energy per atom over the bulk metal": {"r²SCAN+rVV10": 0.37, "RPBE": 0.04, "PBEsol": 0.21}, "binding per atom, against free atoms": {"r²SCAN+rVV10": 2.8, "RPBE": 1.97, "PBEsol": 2.87}, "binding against two clusters, of 4 and 2 atoms": {"r²SCAN+rVV10": 0.86, "RPBE": 0.47, "PBEsol": 0.76}, "binding against two clusters, of 3 and 3 atoms": {"r²SCAN+rVV10": 0.79, "RPBE": 0.4, "PBEsol": 0.68}}, "agreement_on_the_sign": {"heaped less flat, for the whole cluster (positive if flat is lower)": "all 3 methods agree", "binding per atom, against lone adatoms": "all 3 methods agree"}, "structures_in_r²SCAN+rVV10": {"surface_cell_ang": [[11.28, 0.0], [5.64, 9.77]], "flat": {"shape": "planar", "raised_atoms": 0, "distances_between_neighbours_ang": [2.8, 2.8, 2.8, 2.8, 2.8, 2.8, 2.85, 2.85, 2.85], "each_atom's_nearest_in_the_slab_ang": ["Al 2.69, Al 2.69, Al 2.76", "Al 2.69, Al 2.69, Al 2.76", "Al 2.63, Al 2.64, Al 2.64", "Al 2.69, Al 2.69, Al 2.76", "Al 2.63, Al 2.64, Al 2.64", "Al 2.63, Al 2.64, Al 2.64"], "heights_over_the_clean_slab's_highest_atom_but_H_ang": [2.11, 2.11, 2.04, 2.11, 2.04, 2.04], "largest_move_of_a_slab_atom_but_H_ang": 0.1, "atoms'_Hirshfeld_moments_muB": [0.0, 0.0, 0.0, 0.0, 0.0, 0.0], "moment_of_the_cell_muB": 0.0, "work_function_eV": 4.11, "binding_within_the_cluster_lifted_off_and_frozen_eV": 9.12, "binding_of_that_frozen_cluster_to_the_slab_eV": 7.66, "distance_to_its_periodic_image_ang": 5.7, "atoms_from_its_middle_ang": ["Ag 1.42 0.82 0.04", "Ag -1.42 0.82 0.04", "Ag 2.80 -1.62 -0.04", "Ag 0.00 -1.64 0.04", "Ag 0.00 3.24 -0.04", "Ag -2.80 -1.62 -0.03"], "nearest_slab_atoms_ang": ["Al -4.27 -2.46 -2.05", "Al 0.00 4.93 -2.05", "Al 4.27 -2.46 -2.05", "Al 1.41 -2.53 -2.08", "Al -1.49 2.49 -2.08", "Al 1.49 2.49 -2.08", "Al 2.90 0.05 -2.08", "Al -1.41 -2.53 -2.08", "Al -2.90 0.05 -2.08", "Al 0.00 0.00 -2.18"]}, "heaped": {"shape": "three-dimensional", "raised_atoms": 1, "distances_between_neighbours_ang": [2.69, 2.76, 2.76, 2.81, 2.82, 2.82, 2.86, 2.86, 2.94, 2.94], "each_atom's_nearest_in_the_slab_ang": ["Al 2.58, Al 2.71, Al 2.77", "Al 2.60, Al 2.65, Al 2.73", "Al 3.65", "Al 2.58, Al 2.71, Al 2.77", "Al 2.60, Al 2.65, Al 2.73", "Al 2.60, Al 2.67, Al 2.67"], "heights_over_the_clean_slab's_highest_atom_but_H_ang": [2.11, 2.07, 3.42, 2.11, 2.07, 2.0], "largest_move_of_a_slab_atom_but_H_ang": 0.14, "atoms'_Hirshfeld_moments_muB": [0.0, 0.0, 0.0, 0.0, 0.0, 0.0], "moment_of_the_cell_muB": 0.0, "work_function_eV": 4.19, "binding_within_the_cluster_lifted_off_and_frozen_eV": 9.04, "binding_of_that_frozen_cluster_to_the_slab_eV": 7.41, "distance_to_its_periodic_image_ang": 6.4, "atoms_from_its_middle_ang": ["Ag 2.45 -0.72 -0.19", "Ag -1.41 1.91 -0.22", "Ag 0.00 -0.04 1.12", "Ag -2.45 -0.72 -0.19", "Ag 1.41 1.91 -0.22", "Ag 0.00 -2.33 -0.29"], "nearest_slab_atoms_ang": ["Al 1.40 -1.51 -2.41", "Al -1.40 -1.51 -2.41", "Al 1.41 3.52 -2.27", "Al -1.41 3.51 -2.27", "Al 0.00 -4.00 -2.30", "Al 2.88 1.01 -2.24", "Al -2.88 1.01 -2.23", "Al 0.00 0.99 -2.38", "Al -4.25 -1.46 -2.16", "Al 4.25 -1.46 -2.16"]}}, "lone_adatom": {"binding_against_the_free_atom_eV": {"r²SCAN+rVV10": 2.39, "RPBE": 1.76, "PBEsol": 2.5}, "in_r²SCAN+rVV10": {"each_atom's_nearest_in_the_slab_ang": ["Al 2.58, Al 2.58, Al 2.58"], "heights_over_the_clean_slab's_highest_atom_but_H_ang": [1.95], "largest_move_of_a_slab_atom_but_H_ang": 0.09, "atoms'_Hirshfeld_moments_muB": [0.0], "moment_of_the_cell_muB": 0.0, "work_function_eV": 4.0}}, "free_atom's_unpaired_electrons": {"r²SCAN+rVV10": 1.0, "RPBE": 1.0, "PBEsol": 1.0}, "bulk_metal_cohesive_energy_eV": {"r²SCAN+rVV10": 3.17, "RPBE": 2.02, "PBEsol": 3.09}, "clean_slab_in_r²SCAN+rVV10": {"work_function_eV": 4.14}, "other_runs": "Those of the lone adatom, the clean slab and the other references are in this pair's record of two atoms, and each smaller cluster's in its own.", "notes_on_the_results": {"doubts": ["With 6 Ag a learned potential gave a lower structure that came too near its periodic image, such as an endless chain, so a larger cell may hold a lower and longer shape."]}, "run_times": ["search for a cluster's structures on the learned potential PET-MAD-S v1.6.0 (70 atoms): 465 s on 8 vCPUs (AMD EPYC).", "search for a cluster's structures on the learned potential PET-OMat-S v1.0.0 (70 atoms): 224 s on 8 vCPUs (Intel Xeon).", "r²SCAN+rVV10 points of a first look at a cluster (first steps chosen on PET-MAD-S v1.6.0, corrected to them), in the DFT code, 14 runs (70 atoms): 63 to 130 s each on 8 vCPUs (AMD EPYC 9755, Intel Xeon).", "r²SCAN+rVV10 points of a first look at a cluster (first steps chosen on PET-OMat-S v1.0.0, corrected to them), in the DFT code, 7 runs (70 atoms): 49 to 119 s each on 8 vCPUs (AMD EPYC 9755, Intel Xeon).", "r²SCAN+rVV10 points that relax a cluster, with the search for lower states (first steps chosen on PET-MAD-S v1.6.0, corrected to them), in the DFT code, 3 runs (70 atoms): 148 to 506 s each on 16 vCPUs (AMD EPYC, Intel Xeon).", "RPBE points that relax a cluster, with the search for lower states (first steps chosen on PET-MAD-S v1.6.0, corrected to them), in the DFT code, 2 runs (70 atoms): 110 to 136 s each on 16 vCPUs (AMD EPYC, Intel Xeon).", "PBEsol points that relax a cluster, with the search for lower states (first steps chosen on PET-MAD-S v1.6.0, corrected to them), in the DFT code, 2 runs (70 atoms): 126 to 184 s each on 16 vCPUs (Intel Xeon, Intel Xeon 6975P-C).", "r²SCAN+rVV10 single points of a cluster lifted off its slab, with the search for lower states, in the DFT code, 2 runs (6 atoms): 51 to 54 s each on 8 vCPUs (AMD EPYC 9755)."]}